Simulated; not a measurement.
{"formula": "VPd5Pt6", "space_group": "Cmmm", "property": "plasma frequency and Fermi velocity", "method": {"name": "r²SCAN", "program": "The DFT code and BoltzTraP2 26.3.1", "known_error": "In our tests on 28 metals, its plasma frequencies missed the measured ones by 13% in the median and were mostly too high, most of all in the magnets Fe and FeSn, at 1.7 and 2.6 times the measured."}, "notes": ["BoltzTraP2 interpolated the bands from 3897 irreducible k-points. The sums over the Fermi surface are at 300 K, without spin–orbit coupling. The plasma frequency is Drude's, unscreened. All electrons are taken to have one mean free path λ, which isn't calculated. Correlations that make electrons heavier are left out."], "values": {"plasma_frequency_eV": 4.58, "rms_fermi_velocity_1e5_m_per_s": 3.2, "resistivity_times_mean_free_path_1e-16_ohm_m2": 8.65, "lowest_plasma_frequency_eV": 4.03, "highest_plasma_frequency_eV": 5.0, "resistivity_times_mean_free_path_along_best_axis_1e-16_ohm_m2": 7.17, "resistivity_times_mean_free_path_along_worst_axis_1e-16_ohm_m2": 11.0}, "structure": {"cell": {"a": 3.866, "b": 11.727, "c": 7.86}, "sites": [["V", "2a", 0, 0, 0], ["Pd", "2d", 0, 0, 0.5], ["Pd", "4i", 0, 0.3361, 0], ["Pd", "4j", 0, 0.3346, 0.5], ["Pt", "4l", 0, 0.5, 0.2366], ["Pt", "8n", 0, 0.1644, 0.2453]], "relaxed_in": "r²SCAN", "starting_structure": "a guess, made by putting other elements into another crystal's structure, and relaxing or resizing it with learned potentials"}, "ground_state": {"method": "r²SCAN", "program": "dft", "energy_above_hull_meV_per_atom": 0, "magnetic_order": "none"}, "notes_on_the_results": {"notes": ["The plasma frequency is 5.00 eV along a, 4.67 along b and 4.03 along c, with a root mean square of 4.58. On their own k-mesh, these sums have 1.16 states per eV and atom at the Fermi level.", "The resistivity times λ is 7.17 × 10⁻¹⁶ Ω m² along a, 8.57 along b and 11.0 along c, with a harmonic mean of 8.65."]}, "run_times": {"this_property": ["r²SCAN single point with band energies, 14 runs (12 atoms, 240 k-points): from 11 s (bands at 81 k-points) to 35 s (bands at 779 k-points) on 16 vCPUs (AMD EPYC), summing to 6.3 min.", "BoltzTraP2, band interpolation and Boltzmann transport, 4 runs (12 atoms, 11 bands): from 5 s (81 irreducible k-points) to 16 s (1,367 irreducible k-points) on 4 vCPUs (AMD EPYC), summing to 34 s.", "BoltzTraP2, band interpolation and Boltzmann transport (12 atoms, 11 bands, 3,897 irreducible k-points): 61 s on 32 vCPUs (AMD EPYC).", "Together these used 2.3 vCPU-hours."]}}